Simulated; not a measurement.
{"material": "P2₁/c Pb₂O₃(100) on P31c Si₃N₄(10-10)", "family": "junctions of semiconductors and insulators", "design": {"substrate": "Si3N4 P31c", "film": "Pb2O3", "fit": 1}, "method": "One abrupt interface between two stoichiometric slabs in vacuum, at 0 K, with the film strained to the substrate. Indices are on the axes of each space group's standard setting. Each crystal was relaxed beforehand in r²SCAN+rVV10 in VASP. The learned potential PET-MAD ranked its faces and endings, and with D3 chose the arrangement, and but for magnetic metals and some other magnets set the film's thinning and inner displacements and each slab's far face, which DFT holds as they are. r²SCAN+rVV10 in our DFT code (PAW, 480 eV, dipole correction) relaxed up to 6 Å on each side of the interface, and the same atoms of each slab alone, for up to three pairs of endings. The values are those of the pair with the highest work of separation less the cost of its two cuts, which is the potential's less what the bare slabs gain in DFT. Band edges are those of the unstrained bulk crystals in HSE06, plus any spin–orbit shift from r²SCAN in VASP, lined up by the atoms' potentials in each slab's middle, and followed to the interface along any field there.", "check_against_measurements": {"summary": "The valence offsets were compared with published measurements on 103 pairs, whatever face was measured, and the conduction offsets on 40, many of them derived from measured gaps. They were 0.91 and 0.93 eV off (root mean square). Half of the valence offsets were within 0.38 eV, but 19 missed by over 1 eV, and the worst by 3.9 eV. Sorted afterwards, those with a face that is said to be made neutral by a partly filled plane, or with a warning of a field, did no better than predicting no change, and those with a gap of over 6 eV were about 1.2 eV off. The work and the dipole are unchecked. About a fifth of the library was added after this comparison: most of its magnets, ordered alloys and semimetals, every crystal of over 24 atoms, and those with Pr, Nd or a noble gas.", "properties": {"valence offset": {"bar": "missed, with a mean error in a change of 0.92 eV, against a bar of 0.35 and 1.76 for predicting no change", "least_change_taken_as_resolved": "0.95 eV"}, "conduction offset": {"bar": "missed, with a mean error in a change of 0.70 eV, against a bar of 0.35 and 1.42 for predicting no change", "least_change_taken_as_resolved": "0.95 eV"}}}, "warnings": ["Only those faces of Si₃N₄ that have small cells were tried, so it may have one of lower energy.", "Nothing tests whether the two crystals would react, or whether this interface could be grown. Other faces, endings or oxygen contents can give very different values."], "caution": "Some of these results are doubtful; see the notes after them.", "substrate": {"formula": "Si3N4", "space_group": "P31c", "lattice_lengths_A": [7.744, 7.744, 5.614], "face": "(10-10)", "cells_in_the_ending": 1, "outer_planes_before_relaxing": "Si, SiN at 0.7 Å, N₄ at 1.2 Å, Si at 1.7 Å", "hse06_gap_eV": 6.14, "r2scan_rvv10_gap_without_spin_orbit_coupling_eV": 5.31, "spin_orbit_coupling_included": false, "bare_ionisation_energy_eV": 6.66, "bare_electron_affinity_eV": 0.52}, "film": {"formula": "Pb2O3", "space_group": "P2_1/c", "lattice_lengths_A": [7.562, 5.659, 7.824], "face": "(100)", "cells_in_the_ending": 1, "outer_planes_before_relaxing": "Pb₂O₂, O₂ at 1.4 Å, Pb₂O₂ at 2.2 Å", "note": "The lattice lengths are the unstrained crystal's, and the bare levels the strained film's.", "hse06_gap_eV": 1.99, "r2scan_rvv10_gap_without_spin_orbit_coupling_eV": 1.41, "spin_orbit_coupling_included": true, "bare_ionisation_energy_eV": 6.08, "bare_electron_affinity_eV": 4.09}, "fit": "1 cell of Pb₂O₃(100) on 1 of Si₃N₄(10-10), with [010] along [0001], in 43.5 Å² and 164 atoms; the film is strained by −0.8% and −1.0% in the plane and +1.2% along its normal", "values": {"valence_offset_eV": -1.04, "conduction_offset_eV": -5.19, "work_of_separation_J_per_m2": 2.32, "shortest_distance_across_A": 1.63, "interface_dipole_eV": -1.62, "alignment": "staggered (type II), with the lower conduction edge in Pb₂O₃ and the higher valence edge in Si₃N₄"}, "standard_errors": {}, "definitions": {"valence_offset_eV": "The film's valence edge less the substrate's.", "conduction_offset_eV": "The film's conduction edge less the substrate's.", "work_of_separation_J_per_m2": "The energy to part the interface into two relaxed slabs, with the film still strained.", "shortest_distance_across_A": "The shortest distance between an atom of the substrate and one of the film.", "interface_dipole_eV": "How far joining raises the film's levels against the substrate's, from where a common vacuum level puts them."}, "search": ["the learned potential PET-MAD, with D3's dispersion, relaxed 32 placings of 2 pairs of endings, and has a work of separation of 2.63 J/m² for this one", "Si₃N₄ ends, before relaxing and in one cell of its face, in Si, SiN at 0.7 Å, N₄ at 1.2 Å, Si at 1.7 Å", "Pb₂O₃ ends, before relaxing and in one cell of its face, in Pb₂O₂, O₂ at 1.4 Å, Pb₂O₂ at 2.2 Å"], "other_endings": [], "bonding": "shortest distance across 1.63 Å (O–Si, the film's atom first); contacts within 1.17 times their covalent radii and 0.7 Å of both atoms' shortest: O–Si 4.6 per nm² at 1.63–1.65 Å, Pb–N 4.6 per nm² at 2.16–2.26 Å", "structure": {"cell_A": [[5.614, 0.0, 0.0], [0.0, 7.744, 0.0], [0.0, 0.0, 61.44]], "symbols": "Si Si N N N N N Si Si Si Si N N N N N N Si Si Si Si N N N N N Si Si Si Si N N N N N Si Si Si Si N N N N N N Si Si Si Si N N N N N Si Si Si Si N N N N N Si Si Si Si N N N N N N Si Si Si Si N N N N N Si Si Pb Pb O O O O Pb Pb O O O O Pb Pb O O O O Pb Pb Pb Pb O O O O Pb Pb O O O O Pb Pb O O O O Pb Pb Pb Pb O O O O Pb Pb O O O O Pb Pb O O O O Pb Pb Pb Pb O O O O Pb Pb O O O O Pb Pb O O O O Pb Pb", "substrate_atoms": 84, "positions_from_the_learned_potential_A": [[5.57, 0.75, 6.58], [2.64, 2.34, 7.21], [1.6, 1.05, 6.73], [4.28, 1.63, 7.06], [2.19, 3.83, 6.86], [0.08, 6.88, 7.08], [2.95, 6.31, 7.43], [1.68, 7.31, 7.69], [4.45, 6.42, 8.2], [4.41, 1.58, 8.87], [2.66, 4.72, 8.18], [4.35, 4.86, 8.87], [2.89, 2.3, 9.03], [1.59, 7.73, 9.36], [4.46, 7.7, 9.37], [0.17, 2.43, 9.36], [1.47, 4.97, 9.49], [5.58, 4.11, 9.8], [1.6, 1.61, 9.89], [1.62, 6.41, 10.44], [4.44, 7.4, 11.04], [0.22, 6.51, 11.46], [3.02, 6.5, 11.44], [5.3, 3.87, 11.53], [1.53, 1.69, 11.61], [4.34, 1.16, 11.91], [5.61, 2.3, 12.18], [5.61, 5.22, 12.57], [2.81, 1.35, 12.73], [2.81, 6.17, 13.12], [1.53, 5.03, 13.39], [4.34, 5.56, 13.69], [2.49, 7.74, 13.77], [0.22, 2.66, 13.87], [3.02, 2.63, 13.89], [1.64, 3.56, 14.3], [4.45, 2.56, 14.88], [4.45, 5.5, 15.43], [2.81, 0.22, 15.45], [4.34, 1.03, 15.7], [3.02, 6.32, 15.98], [1.64, 3.87, 16.0], [4.45, 3.87, 16.0], [0.22, 6.32, 16.03], [1.53, 1.03, 16.31], [5.61, 0.22, 16.55], [1.64, 5.5, 16.58], [1.64, 2.56, 17.13], [4.45, 3.56, 17.7], [0.22, 2.63, 18.12], [3.02, 2.66, 18.14], [5.3, 0.0, 18.24], [1.53, 5.56, 18.32], [4.34, 5.03, 18.62], [5.61, 6.17, 18.89], [5.61, 1.35, 19.27], [2.81, 5.22, 19.44], [2.81, 2.3, 19.82], [1.53, 1.16, 20.09], [4.34, 1.7, 20.38], [2.49, 3.88, 20.48], [0.23, 6.52, 20.56], [3.04, 6.5, 20.58], [1.65, 7.42, 21.01], [4.46, 6.43, 21.58], [4.46, 1.65, 22.11], [2.81, 4.1, 22.18], [4.34, 4.92, 22.42], [3.02, 2.45, 22.67], [1.64, 7.73, 22.68], [4.46, 0.03, 22.66], [0.23, 2.49, 22.66], [1.57, 4.9, 23.07], [0.0, 4.11, 23.32], [1.61, 1.62, 23.24], [1.62, 6.44, 23.89], [4.49, 7.44, 24.36], [0.18, 6.49, 24.76], [2.95, 6.83, 24.94], [5.19, 3.74, 24.92], [1.48, 1.58, 24.97], [4.32, 1.09, 25.38], [5.58, 2.24, 25.62], [2.69, 0.65, 25.79], [3.89, 0.09, 54.86], [3.79, 3.96, 54.86], [1.91, 6.94, 54.74], [0.15, 3.06, 54.74], [4.66, 5.78, 53.62], [3.03, 1.91, 53.62], [1.02, 2.62, 52.96], [1.05, 6.49, 52.96], [2.17, 4.55, 52.79], [5.51, 0.67, 52.79], [2.79, 7.19, 51.69], [4.89, 3.32, 51.69], [3.81, 1.41, 51.58], [3.86, 5.28, 51.59], [0.2, 6.03, 50.98], [1.86, 2.16, 50.98], [3.15, 4.88, 49.64], [4.53, 1.01, 49.64], [0.96, 4.23, 49.52], [1.1, 0.35, 49.52], [3.91, 2.66, 47.94], [3.77, 6.53, 47.94], [1.73, 2.0, 47.81], [0.33, 5.87, 47.81], [4.72, 0.86, 46.54], [2.96, 4.73, 46.54], [1.05, 5.55, 45.85], [1.01, 1.67, 45.85], [2.07, 7.49, 45.68], [5.61, 3.62, 45.68], [2.8, 2.32, 44.73], [4.87, 6.19, 44.73], [3.81, 4.26, 44.57], [3.86, 0.39, 44.57], [0.15, 1.2, 43.87], [1.91, 5.07, 43.87], [3.15, 0.06, 42.6], [4.53, 3.94, 42.6], [0.96, 7.16, 42.48], [1.1, 3.28, 42.48], [3.91, 5.59, 40.9], [3.77, 1.71, 40.9], [1.73, 4.93, 40.77], [0.33, 1.05, 40.77], [4.72, 3.79, 39.5], [2.96, 7.66, 39.5], [1.05, 0.73, 38.8], [1.01, 4.6, 38.81], [2.07, 2.67, 38.64], [5.61, 6.54, 38.64], [2.8, 5.25, 37.69], [4.87, 1.38, 37.69], [3.81, 7.19, 37.53], [3.86, 3.32, 37.53], [0.15, 4.13, 36.83], [1.91, 0.26, 36.83], [3.15, 2.99, 35.56], [4.53, 6.87, 35.56], [0.96, 2.34, 35.44], [1.1, 6.21, 35.44], [3.91, 0.77, 33.86], [3.77, 4.64, 33.86], [1.73, 0.11, 33.73], [0.33, 3.98, 33.73], [4.59, 6.76, 32.1], [2.9, 2.82, 32.41], [1.03, 3.68, 31.72], [0.92, 7.51, 31.83], [1.9, 5.62, 31.44], [5.6, 1.73, 31.92], [2.32, 0.47, 30.34], [4.98, 3.99, 30.42], [3.89, 2.15, 30.57], [3.72, 6.11, 30.05], [5.02, 0.68, 29.43], [2.18, 3.12, 29.63], [2.35, 0.44, 27.35], [0.17, 2.65, 27.19], [5.0, 5.24, 26.49], [1.16, 1.53, 28.69]], "relaxed_positions_A": [[5.57, 0.75, 6.58], [2.64, 2.34, 7.21], [1.6, 1.05, 6.73], [4.28, 1.63, 7.06], [2.19, 3.83, 6.86], [0.08, 6.88, 7.08], [2.95, 6.31, 7.43], [1.68, 7.31, 7.69], [4.45, 6.42, 8.2], [4.41, 1.58, 8.87], [2.66, 4.72, 8.18], [4.35, 4.86, 8.87], [2.89, 2.3, 9.03], [1.59, 7.73, 9.36], [4.46, 7.7, 9.37], [0.17, 2.43, 9.36], [1.47, 4.97, 9.49], [5.58, 4.11, 9.8], [1.6, 1.61, 9.89], [1.62, 6.41, 10.44], [4.44, 7.4, 11.04], [0.22, 6.51, 11.46], [3.02, 6.5, 11.44], [5.3, 3.87, 11.53], [1.53, 1.69, 11.61], [4.34, 1.16, 11.91], [5.61, 2.3, 12.18], [5.61, 5.22, 12.57], [2.81, 1.35, 12.73], [2.81, 6.17, 13.12], [1.53, 5.03, 13.39], [4.34, 5.56, 13.69], [2.49, 7.74, 13.77], [0.22, 2.66, 13.87], [3.02, 2.63, 13.89], [1.64, 3.56, 14.3], [4.45, 2.56, 14.88], [4.45, 5.5, 15.43], [2.81, 0.22, 15.45], [4.34, 1.03, 15.7], [3.02, 6.32, 15.98], [1.64, 3.87, 16.0], [4.45, 3.87, 16.0], [0.22, 6.32, 16.03], [1.53, 1.03, 16.31], [5.61, 0.22, 16.55], [1.64, 5.5, 16.58], [1.64, 2.56, 17.13], [4.45, 3.56, 17.7], [0.22, 2.63, 18.12], [3.02, 2.66, 18.14], [5.3, 0.0, 18.24], [1.53, 5.56, 18.32], [4.34, 5.03, 18.62], [5.61, 6.17, 18.89], [5.61, 1.35, 19.27], [2.81, 5.22, 19.44], [2.81, 2.3, 19.82], [1.53, 1.16, 20.09], [4.34, 1.7, 20.39], [2.5, 3.88, 20.49], [0.23, 6.52, 20.57], [3.03, 6.5, 20.59], [1.65, 7.42, 21.01], [4.45, 6.43, 21.59], [4.46, 1.66, 22.12], [2.82, 4.1, 22.19], [4.34, 4.93, 22.45], [3.03, 2.45, 22.7], [1.64, 7.73, 22.7], [4.46, 0.03, 22.67], [0.23, 2.49, 22.69], [1.57, 4.89, 23.1], [0.01, 4.11, 23.33], [1.62, 1.62, 23.26], [1.62, 6.44, 23.9], [4.5, 7.46, 24.36], [0.19, 6.51, 24.8], [2.96, 6.83, 24.96], [5.22, 3.76, 24.95], [1.49, 1.59, 25.01], [4.33, 1.1, 25.39], [5.59, 2.25, 25.63], [2.71, 0.65, 25.8], [3.88, 0.09, 54.81], [3.77, 3.96, 54.81], [1.89, 6.93, 54.7], [0.13, 3.06, 54.69], [4.64, 5.77, 53.58], [3.01, 1.9, 53.58], [1.0, 2.61, 52.91], [1.03, 6.48, 52.91], [2.15, 4.54, 52.75], [5.49, 0.67, 52.74], [2.77, 7.19, 51.64], [4.87, 3.32, 51.64], [3.79, 1.4, 51.54], [3.85, 5.27, 51.54], [0.18, 6.02, 50.94], [1.84, 2.15, 50.94], [3.13, 4.87, 49.6], [4.51, 1.0, 49.6], [0.95, 4.22, 49.47], [1.08, 0.34, 49.47], [3.89, 2.65, 47.89], [3.75, 6.52, 47.89], [1.71, 1.99, 47.76], [0.32, 5.86, 47.76], [4.7, 0.86, 46.5], [2.94, 4.73, 46.5], [1.04, 5.54, 45.8], [0.99, 1.67, 45.8], [2.05, 7.48, 45.64], [5.59, 3.61, 45.63], [2.78, 2.31, 44.69], [4.85, 6.19, 44.69], [3.8, 4.26, 44.52], [3.84, 0.38, 44.52], [0.14, 1.19, 43.83], [1.89, 5.07, 43.82], [3.13, 0.06, 42.56], [4.51, 3.93, 42.56], [0.95, 7.15, 42.43], [1.08, 3.27, 42.43], [3.89, 5.58, 40.85], [3.75, 1.71, 40.85], [1.71, 4.92, 40.72], [0.32, 1.05, 40.72], [4.7, 3.79, 39.46], [2.94, 7.66, 39.46], [1.04, 0.73, 38.76], [0.99, 4.6, 38.76], [2.05, 2.67, 38.59], [5.59, 6.54, 38.59], [2.78, 5.24, 37.65], [4.85, 1.37, 37.65], [3.8, 7.18, 37.48], [3.84, 3.31, 37.48], [0.14, 4.12, 36.79], [1.89, 0.25, 36.78], [3.13, 2.99, 35.52], [4.51, 6.86, 35.52], [0.95, 2.34, 35.39], [1.08, 6.2, 35.39], [3.89, 0.77, 33.81], [3.75, 4.64, 33.81], [1.71, 0.11, 33.68], [0.32, 3.98, 33.68], [4.57, 6.75, 32.11], [2.9, 2.82, 32.41], [1.03, 3.67, 31.68], [0.89, 7.52, 31.78], [1.88, 5.62, 31.41], [5.59, 1.74, 31.94], [2.35, 0.45, 30.35], [4.95, 3.99, 30.42], [3.89, 2.14, 30.56], [3.69, 6.1, 30.02], [5.07, 0.62, 29.51], [2.15, 3.1, 29.65], [2.41, 0.42, 27.38], [0.14, 2.64, 27.23], [4.88, 5.28, 26.45], [1.16, 1.51, 28.65]], "largest_force_eV_per_A": 0.038}, "notes_on_the_results": {"known_limit": "An outer plane is only partly filled on Si₃N₄(10-10) (which keeps Si of a plane of Si₂). Such a face's bare levels may be far from a real surface's, and so may the line-up where the crystals hardly bond. The comparison with measurements didn't count these among its partly filled polar planes. The crystals have begun to react or mix, which the values include, where atoms have lost at least half of their shortest bonds to their own crystal and are bonded to the other: 2 O of Pb₂O₃ (from Pb to Si) and 1 Pb of Pb₂O₃ (from O to N).", "warnings": ["The slab of Si₃N₄ carries a field, by which its levels are put 0.27 eV higher at the interface than in its middle. The values are less sure for that.", "Alone, the slab of Si₃N₄ has states deep in its gap, as a face that isn't fully reconstructed does. Its bare levels, the dipole and the work may therefore be far from a real surface's.", "The joined cell has rearranged, moving an atom of O in Pb₂O₃ by 2.6 Å, and another search could end elsewhere."]}, "run_times": ["structure search with the learned potential PET-MAD and D3 (164 atoms): 674 s on 16 vCPUs (AMD EPYC).", "r²SCAN+rVV10 potentials and edges of a bulk crystal in our DFT code, 2 runs (20 to 28 atoms): 8 to 25 s each on 16 vCPUs (AMD EPYC, Intel Xeon).", "HSE06 band edges of a bulk crystal in our DFT code (28 atoms): 12 s on 16 vCPUs (AMD EPYC).", "HSE06 band edges of a bulk crystal in our DFT code (20 atoms): 13 s on 60 vCPUs (AMD EPYC).", "r²SCAN+rVV10 relaxation of a slab in our DFT code, 3 runs (80 to 164 atoms): 44 to 252 s each on 16 vCPUs (AMD EPYC, Intel Xeon).", "r²SCAN+rVV10 single point of a slab in our DFT code, 3 runs (80 to 164 atoms): 40 to 175 s each on 16 vCPUs (AMD EPYC)."]}